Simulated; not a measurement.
{"material": "amorphous Si₄₉Ta₄₁Y₁₀ oxide", "family": "silicate, aluminate and oxynitride glasses", "design": {"Al": 0, "Mg": 0, "Sr": 0, "La": 0, "Y": 10, "Sc": 0, "Ta": 41, "Ti": 0, "nitrogen": 0}, "nominal_atomic_percent": {"Si": 15.53, "Ta": 12.99, "Y": 3.17, "O": 68.3}, "method": "One small cell of this glass, which a learned potential quenched from the melt. r²SCAN in the DFT code relaxed the atoms without spin, in a cell whose volume the potential had set, and HSE06 was run on the result. A gap lies between a cell's highest filled and lowest empty levels at Γ, so tail and defect states count. The formation energy is from the elements' crystals and O₂ and N₂ molecules, with no correction. The quench is many orders of magnitude faster than any real melt's, and the glass has no hydrogen or pores, so a deposited film may be denser or lighter. This composition may crystallise or unmix when it is really melted.", "check_against_measurements": "None of these values has been checked against measurements.", "atoms_in_the_cell": {"O": 54, "Si": 13, "Ta": 10, "Y": 2}, "shows_crystalline_order": false, "formation_energy_ev_per_atom": -2.984, "r2scan_gap_ev": 4.072, "hse06_gap_ev": 5.204, "relaxation": {"converged": true, "steps": 9, "energy_change_ev": -0.297, "largest_force_left_ev_per_angstrom": 0.034}, "structure_from_the_learned_potential": {"cubic_cell_side_angstrom": 10.659, "positions_angstrom": {"O": [[2.111, 3.648, 4.921], [7.932, 0.241, 10.587], [9.774, 4.55, 7.959], [9.742, 0.08, 5.893], [1.559, 3.08, 2.446], [10.551, 9.79, 3.516], [9.516, 5.936, 0.358], [2.832, 7.126, 6.049], [4.137, 5.496, 0.51], [0.516, 1.614, 4.383], [8.636, 3.046, 6.058], [0.1, 6.986, 8.964], [10.359, 0.286, 9.82], [5.46, 7.365, 1.637], [1.713, 1.823, 10.14], [3.044, 1.266, 3.8], [9.154, 8.59, 10.304], [3.36, 1.422, 8.203], [5.998, 4.248, 5.608], [4.755, 9.326, 3.376], [5.87, 6.811, 9.695], [4.3, 1.576, 0.029], [3.756, 9.17, 8.159], [5.828, 0.152, 9.039], [5.575, 6.962, 7.167], [3.384, 3.731, 9.37], [6.49, 4.647, 8.205], [0.714, 5.741, 6.229], [8.527, 9.988, 8.143], [3.11, 6.242, 8.857], [10.061, 2.987, 10.438], [1.23, 6.213, 3.376], [6.44, 6.425, 4.213], [0.07, 2.114, 7.987], [6.433, 1.55, 2.107], [5.692, 4.165, 3.053], [4.394, 10.189, 5.847], [9.549, 7.346, 3.486], [8.155, 2.637, 8.366], [7.248, 8.69, 3.014], [5.798, 1.692, 6.824], [8.12, 6.577, 8.364], [5.707, 9.847, 1.042], [10.136, 8.331, 6.795], [7.811, 8.96, 5.765], [0.521, 7.855, 0.99], [2.273, 8.706, 3.353], [8.644, 6.325, 5.789], [1.559, 5.129, 0.112], [3.96, 5.532, 4.469], [8.687, 3.705, 2.168], [6.761, 5.16, 0.79], [6.835, 2.783, 10.641], [1.682, 10.164, 5.429]], "Si": [[1.836, 2.415, 3.854], [10.156, 7.307, 10.438], [0.277, 0.073, 4.807], [5.495, 5.117, 4.328], [8.985, 10.081, 9.712], [5.82, 8.817, 2.262], [5.566, 6.214, 0.541], [2.977, 5.131, 10.094], [0.188, 1.817, 9.632], [9.503, 3.021, 7.463], [6.55, 6.299, 8.303], [3.205, 2.155, 9.676], [9.043, 9.524, 6.695]], "Ta": [[2.092, 5.565, 4.908], [4.656, 0.243, 7.621], [6.859, 3.191, 6.892], [6.144, 0.856, 0.249], [9.908, 6.455, 7.267], [0.559, 8.072, 2.84], [6.924, 3.364, 1.849], [3.764, 7.417, 7.588], [3.297, 10.109, 4.297], [7.921, 7.563, 4.455]], "Y": [[8.351, 4.405, 9.882], [0.166, 4.324, 1.48]]}}, "structure_relaxed_by_dft": {"cubic_cell_side_angstrom": 10.659, "positions_angstrom": {"O": [[2.066, 3.695, 4.939], [7.969, 0.328, 10.519], [9.71, 4.526, 7.939], [9.771, 0.1, 5.938], [1.557, 3.102, 2.459], [10.542, 9.772, 3.571], [9.486, 5.914, 0.411], [2.891, 7.16, 6.15], [4.07, 5.524, 0.508], [0.499, 1.636, 4.381], [8.636, 3.003, 6.036], [0.054, 6.995, 9.038], [10.416, 0.233, 9.788], [5.437, 7.388, 1.6], [1.713, 1.847, 10.122], [3.047, 1.317, 3.841], [9.136, 8.607, 10.383], [3.371, 1.399, 8.195], [6.051, 4.193, 5.533], [4.721, 9.471, 3.214], [5.718, 6.821, 9.596], [4.32, 1.528, 0.005], [3.814, 9.171, 8.181], [5.848, 0.131, 8.983], [5.629, 6.93, 7.107], [3.433, 3.714, 9.387], [6.504, 4.631, 8.179], [0.741, 5.785, 6.315], [8.55, 9.952, 8.155], [3.058, 6.219, 8.847], [10.022, 2.916, 10.39], [1.304, 6.284, 3.527], [6.494, 6.39, 4.196], [0.064, 2.095, 7.952], [6.398, 1.576, 2.065], [5.598, 4.203, 3.001], [4.446, 10.13, 5.82], [9.568, 7.32, 3.534], [8.128, 2.602, 8.341], [7.209, 8.665, 3.064], [5.807, 1.683, 6.798], [8.117, 6.574, 8.483], [5.855, 9.825, 0.971], [10.15, 8.312, 6.813], [7.86, 8.969, 5.758], [0.501, 7.842, 1.067], [2.284, 8.768, 3.347], [8.61, 6.356, 5.904], [1.521, 5.056, 0.064], [3.994, 5.555, 4.548], [8.598, 3.678, 2.063], [6.701, 5.188, 0.7], [6.784, 2.803, 10.602], [1.708, 10.22, 5.402]], "Si": [[1.817, 2.45, 3.866], [10.109, 7.296, 10.518], [0.285, 0.098, 4.828], [5.514, 5.123, 4.31], [9.01, 10.078, 9.717], [5.836, 8.83, 2.233], [5.503, 6.246, 0.484], [2.945, 5.109, 10.08], [0.194, 1.778, 9.586], [9.476, 2.988, 7.459], [6.561, 6.285, 8.285], [3.223, 2.142, 9.674], [9.081, 9.514, 6.705]], "Ta": [[2.137, 5.595, 5.025], [4.676, 0.241, 7.609], [6.87, 3.177, 6.865], [6.18, 0.867, 0.235], [9.918, 6.455, 7.328], [0.587, 8.09, 2.915], [6.836, 3.398, 1.796], [3.859, 7.404, 7.674], [3.329, 10.162, 4.309], [7.958, 7.553, 4.483]], "Y": [[8.308, 4.365, 9.863], [0.12, 4.211, 1.4]]}}, "run_times": ["a learned potential's quench at 7 K/ps in LAMMPS, 4 melts to a run, 4 runs (397 to 404 atoms): 2,840 to 3,066 s each on 4 vCPUs (AMD EPYC, Intel Xeon).", "a learned potential's quench of 6 small cells in LAMMPS (79 atoms): 186 s on 4 vCPUs (AMD EPYC).", "r²SCAN relaxation, 6 runs (79 to 82 atoms): 39 to 123 s each on 16 vCPUs (AMD EPYC, Intel Xeon).", "r²SCAN single point, 6 runs (79 to 82 atoms): 6 to 15 s each on 16 vCPUs (AMD EPYC, Intel Xeon).", "HSE06 single point, 6 runs (79 to 82 atoms): 33 to 44 s each on 16 vCPUs (Intel Xeon)."]}